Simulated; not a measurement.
{"material": "amorphous Si₉₂Ti₈ oxynitride with 26% N", "family": "silicate, aluminate and oxynitride glasses", "design": {"Al": 0, "Mg": 0, "Sr": 0, "La": 0, "Y": 0, "Sc": 0, "Ta": 0, "Ti": 8, "nitrogen": 26}, "nominal_atomic_percent": {"Si": 33.21, "Ti": 2.89, "O": 47.28, "N": 16.61}, "method": "One small cell of this glass, which a learned potential quenched from the melt. r²SCAN in the DFT code relaxed the atoms without spin, in a cell whose volume the potential had set, and HSE06 was run on the result. A gap lies between a cell's highest filled and lowest empty levels at Γ, so tail and defect states count. The formation energy is from the elements' crystals and O₂ and N₂ molecules, with no correction. The quench is many orders of magnitude faster than any real melt's, and the glass has no hydrogen or pores, so a deposited film may be denser or lighter. This composition may crystallise, unmix or lose nitrogen when it is really melted.", "check_against_measurements": "None of these values has been checked against measurements.", "atoms_in_the_cell": {"N": 14, "O": 39, "Si": 28, "Ti": 2}, "shows_crystalline_order": false, "formation_energy_ev_per_atom": -2.356, "r2scan_gap_ev": 1.74, "hse06_gap_ev": 2.835, "relaxation": {"converged": true, "steps": 9, "energy_change_ev": -0.137, "largest_force_left_ev_per_angstrom": 0.039}, "structure_from_the_learned_potential": {"cubic_cell_side_angstrom": 10.375, "positions_angstrom": {"N": [[5.135, 2.333, 9.945], [7.374, 8.834, 1.712], [3.146, 8.089, 9.865], [6.557, 0.028, 6.012], [7.098, 6.145, 1.42], [3.736, 0.474, 5.641], [7.488, 7.634, 6.598], [1.386, 7.484, 3.884], [6.075, 7.706, 9.554], [10.14, 6.638, 5.583], [5.851, 3.596, 2.001], [1.368, 9.865, 4.608], [9.897, 3.775, 9.732], [9.033, 7.032, 3.141]], "O": [[5.686, 5.76, 6.182], [8.212, 9.729, 8.595], [9.899, 8.194, 7.446], [0.581, 2.91, 1.818], [8.771, 7.707, 10.06], [6.496, 7.003, 4.017], [7.573, 4.656, 3.725], [5.426, 3.479, 7.397], [4.928, 9.892, 7.992], [3.322, 1.608, 8.14], [4.758, 8.872, 1.348], [8.925, 1.17, 5.961], [2.105, 2.237, 3.868], [8.279, 9.88, 3.971], [3.295, 0.381, 0.112], [7.609, 2.543, 8.593], [2.307, 9.621, 7.557], [7.73, 2.237, 0.697], [3.931, 5.972, 8.567], [10.031, 2.771, 4.389], [7.142, 1.996, 4.077], [0.648, 8.883, 9.432], [6.411, 4.542, 9.763], [9.95, 3.406, 6.998], [10.025, 1.422, 10.107], [10.191, 9.26, 2.354], [5.0, 8.294, 5.77], [2.047, 7.233, 7.38], [3.298, 4.811, 6.368], [5.228, 3.687, 4.727], [1.377, 4.941, 8.216], [2.318, 9.298, 1.973], [1.231, 1.588, 6.191], [4.569, 5.885, 0.641], [9.147, 5.696, 7.896], [5.836, 0.826, 1.73], [5.375, 9.728, 3.653], [2.219, 2.707, 10.195], [0.726, 4.884, 3.518]], "Si": [[7.554, 6.167, 3.07], [8.725, 2.449, 9.804], [10.132, 2.235, 5.925], [3.505, 1.794, 9.735], [3.62, 0.239, 7.352], [9.447, 8.72, 8.981], [6.458, 3.437, 3.657], [4.541, 6.974, 9.741], [1.245, 9.012, 3.122], [10.182, 4.47, 8.198], [7.272, 7.597, 0.402], [6.119, 3.236, 8.829], [9.017, 6.911, 6.806], [6.12, 2.21, 1.007], [5.92, 9.652, 2.136], [5.136, 9.883, 5.223], [7.719, 0.705, 4.97], [6.193, 7.159, 5.61], [8.711, 8.776, 2.817], [5.934, 5.012, 0.905], [3.331, 9.276, 0.738], [2.68, 5.662, 7.621], [0.092, 6.361, 3.93], [4.886, 4.384, 6.156], [0.831, 3.23, 3.381], [0.635, 2.704, 0.21], [2.161, 0.973, 4.979], [2.018, 8.441, 8.644]], "Ti": [[6.673, 9.214, 7.653], [1.069, 8.152, 5.717]]}}, "structure_relaxed_by_dft": {"cubic_cell_side_angstrom": 10.375, "positions_angstrom": {"N": [[5.122, 2.329, 9.948], [7.377, 8.84, 1.713], [3.181, 8.082, 9.851], [6.556, 0.03, 6.016], [7.093, 6.147, 1.424], [3.722, 0.471, 5.648], [7.486, 7.655, 6.603], [1.352, 7.494, 3.859], [6.095, 7.687, 9.532], [10.168, 6.709, 5.565], [5.862, 3.6, 2.012], [1.387, 9.861, 4.561], [9.877, 3.757, 9.714], [9.018, 7.047, 3.163]], "O": [[5.689, 5.785, 6.207], [8.207, 9.711, 8.625], [9.891, 8.179, 7.499], [0.56, 2.907, 1.808], [8.795, 7.696, 10.096], [6.481, 7.009, 4.018], [7.565, 4.674, 3.743], [5.412, 3.502, 7.412], [4.93, 9.9, 7.992], [3.306, 1.614, 8.138], [4.77, 8.864, 1.35], [8.937, 1.154, 5.978], [2.098, 2.231, 3.84], [8.282, 9.887, 3.979], [3.297, 0.374, 0.107], [7.597, 2.526, 8.569], [2.308, 9.623, 7.566], [7.708, 2.237, 0.68], [3.964, 5.946, 8.564], [10.026, 2.756, 4.382], [7.147, 2.009, 4.094], [0.67, 8.889, 9.456], [6.435, 4.521, 9.781], [9.96, 3.408, 6.987], [9.984, 1.415, 10.136], [10.178, 9.264, 2.336], [5.004, 8.305, 5.783], [2.084, 7.232, 7.396], [3.297, 4.816, 6.368], [5.237, 3.696, 4.748], [1.379, 4.931, 8.208], [2.313, 9.279, 1.939], [1.228, 1.585, 6.171], [4.57, 5.872, 0.641], [9.138, 5.682, 7.844], [5.82, 0.828, 1.726], [5.382, 9.74, 3.662], [2.192, 2.681, 10.184], [0.691, 4.878, 3.51]], "Si": [[7.541, 6.18, 3.072], [8.698, 2.442, 9.791], [10.13, 2.23, 5.916], [3.497, 1.787, 9.734], [3.624, 0.24, 7.362], [9.464, 8.705, 9.019], [6.463, 3.449, 3.671], [4.56, 6.953, 9.747], [1.232, 9.025, 3.08], [10.177, 4.473, 8.193], [7.269, 7.592, 0.401], [6.115, 3.232, 8.833], [9.029, 6.946, 6.811], [6.107, 2.212, 1.015], [5.922, 9.653, 2.146], [5.134, 9.89, 5.233], [7.726, 0.703, 4.985], [6.192, 7.174, 5.605], [8.705, 8.787, 2.825], [5.94, 5.008, 0.911], [3.352, 9.263, 0.723], [2.691, 5.659, 7.632], [0.072, 6.355, 3.912], [4.892, 4.408, 6.166], [0.815, 3.225, 3.369], [0.616, 2.693, 0.198], [2.158, 0.976, 4.965], [2.034, 8.434, 8.652]], "Ti": [[6.69, 9.207, 7.677], [1.143, 8.161, 5.663]]}}, "run_times": ["a learned potential's quench at 7 K/ps in LAMMPS, 4 melts to a run, 4 runs (396 to 399 atoms): 3,130 to 5,425 s each on 4 vCPUs (AMD EPYC, Intel Xeon).", "a learned potential's quench of 6 small cells in LAMMPS (83 atoms): 300 s on 4 vCPUs (AMD EPYC).", "r²SCAN relaxation, 6 runs (78 to 83 atoms): 28 to 103 s each on 16 vCPUs (AMD EPYC, Intel Xeon).", "r²SCAN single point, 6 runs (78 to 83 atoms): 6 to 8 s each on 16 vCPUs (AMD EPYC).", "HSE06 single point, 6 runs (78 to 83 atoms): 13 to 22 s each on 16 vCPUs (AMD EPYC, Intel Xeon)."]}